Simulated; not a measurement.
{"material": "amorphous Si₈₁Sc₁₁Y₈ oxide", "family": "silicate, aluminate and oxynitride glasses", "design": {"Al": 0, "Mg": 0, "Sr": 0, "La": 0, "Y": 8, "Sc": 11, "Ta": 0, "Ti": 0, "nitrogen": 0}, "nominal_atomic_percent": {"Si": 27.88, "Sc": 3.79, "Y": 2.75, "O": 65.58}, "method": "One small cell of this glass, which a learned potential quenched from the melt. r²SCAN in the DFT code relaxed the atoms without spin, in a cell whose volume the potential had set, and HSE06 was run on the result. A gap lies between a cell's highest filled and lowest empty levels at Γ, so tail and defect states count. The formation energy is from the elements' crystals and O₂ and N₂ molecules, with no correction. The quench is many orders of magnitude faster than any real melt's, and the glass has no hydrogen or pores, so a deposited film may be denser or lighter. This composition may crystallise or unmix when it is really melted.", "check_against_measurements": "None of these values has been checked against measurements.", "atoms_in_the_cell": {"O": 52, "Sc": 3, "Si": 23, "Y": 1}, "shows_crystalline_order": false, "formation_energy_ev_per_atom": -2.997, "r2scan_gap_ev": 4.793, "hse06_gap_ev": 5.938, "relaxation": {"converged": true, "steps": 7, "energy_change_ev": -0.117, "largest_force_left_ev_per_angstrom": 0.058}, "structure_from_the_learned_potential": {"cubic_cell_side_angstrom": 10.532, "positions_angstrom": {"O": [[8.927, 1.878, 9.167], [6.422, 2.777, 8.987], [10.109, 6.544, 7.607], [3.469, 9.776, 0.723], [1.07, 1.069, 7.733], [8.265, 0.525, 2.661], [4.852, 5.455, 6.504], [2.115, 1.842, 4.875], [8.732, 6.398, 3.704], [0.754, 4.147, 8.457], [7.607, 4.382, 4.835], [10.46, 3.39, 0.288], [5.966, 5.983, 9.777], [7.98, 2.95, 0.828], [7.826, 2.347, 6.824], [9.516, 0.115, 4.993], [9.262, 8.808, 2.143], [3.741, 7.514, 9.836], [2.551, 4.486, 2.108], [6.018, 8.709, 9.91], [9.761, 7.23, 10.121], [7.331, 1.848, 4.395], [2.277, 1.914, 2.16], [2.451, 9.55, 8.736], [3.325, 6.619, 3.325], [1.132, 10.387, 3.54], [8.102, 9.885, 0.11], [5.477, 3.041, 5.799], [3.708, 0.136, 3.294], [10.163, 4.151, 6.302], [0.138, 6.688, 2.047], [7.058, 0.217, 8.377], [8.111, 8.308, 8.431], [1.205, 5.183, 4.239], [1.473, 8.241, 0.348], [1.292, 5.635, 10.469], [5.339, 7.65, 7.743], [3.723, 4.318, 4.448], [3.077, 3.522, 6.933], [4.782, 7.777, 5.16], [10.51, 9.106, 8.328], [2.495, 3.267, 10.39], [7.055, 6.749, 5.85], [1.25, 9.569, 6.154], [8.632, 4.659, 8.583], [4.666, 3.043, 1.452], [5.734, 0.252, 1.595], [10.45, 8.219, 4.365], [6.048, 6.242, 3.463], [9.921, 0.894, 0.881], [9.756, 2.544, 3.842], [4.953, 8.489, 2.565]], "Sc": [[9.976, 4.434, 4.344], [7.121, 4.396, 9.799], [1.393, 2.635, 6.597]], "Si": [[2.807, 8.806, 10.149], [7.31, 5.987, 4.45], [9.972, 4.904, 7.748], [3.072, 3.127, 1.398], [7.044, 2.961, 5.573], [9.782, 7.576, 3.058], [4.749, 7.296, 3.597], [1.162, 4.094, 10.047], [4.207, 4.062, 5.969], [8.942, 10.22, 1.415], [7.314, 9.433, 9.313], [5.284, 7.369, 9.352], [1.209, 10.006, 7.755], [9.636, 7.781, 8.584], [9.332, 2.258, 0.163], [0.363, 9.727, 4.811], [7.508, 1.79, 8.351], [8.857, 1.241, 4.025], [2.648, 5.153, 3.555], [0.557, 6.939, 0.487], [4.452, 9.943, 2.011], [2.327, 1.004, 3.518], [5.48, 6.918, 6.351]], "Y": [[6.407, 2.077, 2.118]]}}, "structure_relaxed_by_dft": {"cubic_cell_side_angstrom": 10.532, "positions_angstrom": {"O": [[8.93, 1.886, 9.18], [6.413, 2.787, 8.925], [10.099, 6.534, 7.62], [3.455, 9.796, 0.733], [1.069, 1.055, 7.759], [8.256, 0.539, 2.651], [4.879, 5.443, 6.477], [2.082, 1.803, 4.885], [8.739, 6.414, 3.72], [0.742, 4.142, 8.474], [7.641, 4.407, 4.853], [10.414, 3.425, 0.309], [5.981, 6.009, 9.76], [7.927, 2.927, 0.821], [7.867, 2.349, 6.815], [9.579, 0.173, 4.952], [9.268, 8.825, 2.132], [3.754, 7.523, 9.866], [2.514, 4.456, 2.11], [5.996, 8.747, 9.874], [9.762, 7.223, 10.126], [7.356, 1.871, 4.386], [2.221, 1.895, 2.169], [2.466, 9.537, 8.734], [3.328, 6.583, 3.31], [1.202, 10.32, 3.529], [8.106, 9.899, 0.103], [5.504, 3.044, 5.769], [3.764, 0.203, 3.28], [10.157, 4.135, 6.318], [0.123, 6.705, 2.053], [7.087, 0.229, 8.359], [8.115, 8.303, 8.45], [1.21, 5.184, 4.249], [1.477, 8.243, 0.349], [1.286, 5.632, 10.495], [5.302, 7.66, 7.731], [3.711, 4.28, 4.442], [3.13, 3.503, 6.949], [4.761, 7.769, 5.15], [10.515, 9.101, 8.347], [2.461, 3.241, 10.396], [7.048, 6.78, 5.855], [1.252, 9.572, 6.163], [8.616, 4.662, 8.592], [4.615, 2.988, 1.488], [5.76, 0.2, 1.567], [10.435, 8.234, 4.381], [6.053, 6.239, 3.479], [9.926, 0.907, 0.89], [9.756, 2.589, 3.77], [4.927, 8.474, 2.557]], "Sc": [[9.995, 4.442, 4.377], [7.086, 4.382, 9.77], [1.457, 2.597, 6.623]], "Si": [[2.813, 8.812, 10.155], [7.312, 6.007, 4.471], [9.965, 4.894, 7.762], [3.023, 3.09, 1.401], [7.07, 2.967, 5.572], [9.779, 7.605, 3.063], [4.739, 7.287, 3.599], [1.136, 4.09, 10.062], [4.227, 4.053, 5.959], [8.941, 10.239, 1.406], [7.318, 9.45, 9.297], [5.28, 7.385, 9.343], [1.218, 9.995, 7.769], [9.638, 7.775, 8.59], [9.306, 2.264, 0.184], [0.397, 9.738, 4.808], [7.531, 1.799, 8.34], [8.878, 1.272, 3.984], [2.652, 5.126, 3.553], [0.553, 6.947, 0.49], [4.455, 9.94, 2.007], [2.333, 0.991, 3.516], [5.468, 6.932, 6.345]], "Y": [[6.342, 2.041, 2.15]]}}, "run_times": ["a learned potential's quench at 7 K/ps in LAMMPS, 4 melts to a run, 4 runs (398 to 401 atoms): 4,592 to 4,696 s each on 4 vCPUs (AMD EPYC, Intel Xeon).", "a learned potential's quench of 6 small cells in LAMMPS (81 atoms): 209 s on 4 vCPUs (AMD EPYC).", "r²SCAN relaxation, 6 runs (79 to 81 atoms): 36 to 65 s each on 16 vCPUs (AMD EPYC).", "r²SCAN single point, 6 runs (79 to 81 atoms): 6 to 15 s each on 16 vCPUs (AMD EPYC, Intel Xeon).", "HSE06 single point, 6 runs (79 to 81 atoms): 15 to 38 s each on 16 vCPUs (AMD EPYC, Intel Xeon)."]}